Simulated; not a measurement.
{"formula": "Sc10Sn3As3", "space_group": "P-62m", "property": "a calculation that gave no result", "of": {"calculation": "magnetocrystalline anisotropy", "settings": {"functional": "r2SCAN", "self-consistent": false}}, "method": {"name": "magnetocrystalline anisotropy, for the crystal as relaxed in r²SCAN", "program": "dft"}, "caution": "The crystal's structure or ground state is in some doubt; see the notes after the results.", "structure": {"cell": {"a": 8.185, "c": 5.909}, "sites": [["Sc", "3f", 0.2403, 0, 0], ["Sc", "3g", 0.7564, 0, 0.5], ["Sc", "4h", "1/3", "2/3", 0.2596], ["Sn", "3f", 0.6064, 0, 0], ["As", "3g", 0.3838, 0, 0.5]], "relaxed_in": "r²SCAN", "starting_structure": "a guess, made by putting other elements into a known structure and scaling its cell"}, "ground_state": {"method": "r²SCAN", "program": "dft", "energy_above_hull_meV_per_atom": 48, "magnetic_order": "antiferromagnetic"}, "notes_on_the_results": {"notes": ["The anisotropy is not settled, since the spins' response to spin–orbit coupling could not be solved.", "The remaining notes are on the crystal's structure and ground state.", "Only some starts reach its moments, and DFT often gives such a metal moments that the real one lacks, so this one's may not be real."]}, "run_times": {"this_calculation": ["r²SCAN single point with force-theorem magnetic anisotropy, stopped by an error (16 atoms, 175 k-points, spin-polarised): 97 s on 16 vCPUs (AMD EPYC)."]}}